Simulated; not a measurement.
{"formula": "BaPt2S4", "space_group": "P2_1/m", "property": "effective masses", "method": {"name": "r²SCAN without spin–orbit coupling or phonons, as the bare bands' conductivity masses, averaged over each edge's carriers at 300 K", "program": "The DFT code and BoltzTraP2 26.3.1", "known_error": "In our tests against HSE06 with spin–orbit coupling, r²SCAN's mean masses were 8% off for the electrons of 12 semiconductors and 13% off for the holes of nine, which were mostly too light."}, "notes": ["A carrier's mass is the harmonic mean over directions.", "The distance to the next band is the least at one k-point, among the states within 0.1 eV of the edge.", "Coordinates of k are in the reciprocal axes of the conventional cell.", "The remaining notes are on the crystal's structure and ground state.", "The gap in r²SCAN is typically 20 to 30% too narrow, by our tests."], "structure": {"cell": {"a": 6.868, "b": 6.919, "c": 7.087, "beta": 109.72}, "sites": [["Ba", "2e", 0.2799, 0.25, 0.4939], ["Pt", "2a", 0, 0, 0], ["Pt", "2e", 0.5094, 0.25, 0.005], ["S", "2e", 0.0162, 0.25, 0.7861], ["S", "2e", 0.7877, 0.25, 0.5028], ["S", "4f", 0.3605, 0.0037, 0.1334]], "relaxed_in": "r²SCAN", "starting_structure": "a guess, made by putting other elements into another crystal's structure, and relaxing or resizing it with learned potentials"}, "values": {"electron_mass_mₑ": 0.99, "electron_masses_by_direction_mₑ": {"at 2° from the normal to the bc plane": 0.5, "at 2° from c": 1.5, "along b": 3.0}, "electron_density_of_states_mass_mₑ": 1.5, "effective_density_of_conduction_states_at_300_K_per_cm3": 4.7e+19, "conduction_bottom_at": "zone-boundary point k = (0.5, 0, −0.5)", "distance_to_the_next_conduction_band_eV": 0.48, "hole_mass_mₑ": 1.5, "hole_masses_by_direction_mₑ": {"at 4° from the normal to the bc plane": 1.2, "along b": 1.4, "at 4° from c": 1.9}, "hole_density_of_states_mass_mₑ": 4.3, "effective_density_of_valence_states_at_300_K_per_cm3": 2.2e+20, "valence_top_at": "near k = (0.26, 0.31, 0.14)", "distance_to_the_next_valence_band_eV": 0.0}, "ground_state": {"method": "r²SCAN", "program": "dft", "energy_above_hull_meV_per_atom": 0, "magnetic_order": "none"}, "run_times": {"this_property": ["r²SCAN single point with band energies, 6 runs (14 atoms, 36 k-points): from 8 s (bands at 52 k-points) to 23 s (bands at 320 k-points) on 16 vCPUs (AMD EPYC), summing to 1.8 min.", "r²SCAN single point with band energies (14 atoms, 36 k-points, bands at 1 k-point): 11 s on 4 vCPUs (AMD EPYC).", "BoltzTraP2, band interpolation and Boltzmann transport (14 atoms, 6 bands, 774 irreducible k-points): 21 s on 4 vCPUs (AMD EPYC).", "Together these used 30 vCPU-minutes."]}}